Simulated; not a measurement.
{"material": "P4/mmm FePt(001) on Fm-3m SnF₃(100)", "family": "metals on semiconductors and insulators", "design": {"substrate": "SnF3", "film": "FePt", "fit": 1}, "method": "One abrupt interface between two stoichiometric slabs in vacuum, at 0 K, with the film strained to the substrate. Indices are on the axes of each space group's standard setting. Each crystal was relaxed beforehand in r²SCAN+rVV10 in VASP. The learned potential PET-MAD ranked its faces and endings, and with D3 chose the arrangement, and but for magnetic metals and some other magnets set the film's thinning and inner displacements and each slab's far face, which DFT holds as they are. r²SCAN+rVV10 in our DFT code (PAW, 480 eV, dipole correction) relaxed up to 6 Å on each side of the interface, and the same atoms of each slab alone, for up to three pairs of endings. The values are those of the pair with the highest work of separation less the cost of its two cuts, which is the potential's less what the bare slabs gain in DFT. Band edges are those of the unstrained bulk crystals in HSE06, plus any spin–orbit shift from r²SCAN in VASP, lined up by the atoms' potentials in each slab's middle, and followed to the interface along any field there.", "check_against_measurements": {"summary": "The barriers were compared with published measurements on 249 pairs, whatever face was measured and with a pair's two barriers related by its measured gap, and were 0.45 eV off for electrons and 0.53 for holes (root mean square), with the largest misses on wide gaps. Their differences between two substrates under one metal beat predicting none, though for electrons only narrowly without the gaps of over 5 eV, but those between two metals on one substrate didn't: they were 0.44 eV off against 0.38, though 70% of those measured at 0.2 eV or more had the right sign. The works were compared with those of 62 pairs, mostly from liquid drops on ceramics or glass and then raised by 28% (the median by which the solid metals' calculated surface energies exceed their liquids' measured surface tensions), and were 0.76 J/m² too high on average, most of all on nitrides, SiC and diamond, and their differences were worse than predicting none (1.04 against 0.54 J/m²). The dipole is unchecked. Where two metals' barriers were calculated to differ by 0.65 eV or more, the measured difference was typically a third of that, so a ranking of metals is the calculation's, and may not hold in real contacts. The 25 electron barriers that were calculated at 0.6 eV or less, with 1.5 eV or more for holes, were 0.5 eV too low on average. About a fifth of the library was added after this comparison: most of its magnets, ordered alloys and semimetals, every crystal of over 24 atoms, and those with Pr, Nd or a noble gas. Eleven electron barriers with those metals, seven of them Cr's, were then 0.77 eV off, or 0.43 without Cr on BN, which was 2.2 eV too low. Three more were stopped unfinished.", "properties": {"electron barrier": {"bar": "missed, with an error in a change of substrate of 0.63 eV, against a bar of 0.40 and 1.31 for predicting no change", "least_change_taken_as_resolved": "0.65 eV"}, "hole barrier": {"bar": "missed, with an error in a change of substrate of 0.80 eV, against a bar of 0.40 and 1.71 for predicting no change", "least_change_taken_as_resolved": "0.8 eV"}}, "failed": {"a barrier's change between two metals on one substrate": "an error of 0.44 eV, against a bar of 0.40 and 0.38 for predicting no change", "work of separation": "an error in a change of 1.04 J/m², against a bar of 0.45 and 0.54 for predicting no change"}}, "known_limit": "Against measurements of liquid metals on crystals with a gap, this method's works of separation did worse than predicting no change. They are those of ideal, clean faces, and can be many times the measured ones, above all on diamond, SiC and nitrides. Our DFT code often warns that a k-mesh, which is shifted off Γ, lacks the crystal's symmetry. For 107 bulk crystals with that warning, the HSE06 gaps were within 0.1 eV of VASP's. Its effect on the slabs is untested.", "warnings": ["Nothing tests how far the two crystals would react in time, or whether this interface could be grown. Other faces, endings or oxygen contents can give very different values."], "caution": "Some of these results are doubtful; see the notes after them.", "substrate": {"formula": "SnF3", "space_group": "Fm-3m", "lattice_lengths_A": [8.683, 8.683, 8.683], "face": "(100)", "cells_in_the_ending": 1, "outer_planes_before_relaxing": "F, Sn₂F₄ at 2.0 Å", "on_the_relaxed_bare_face": "each element's outermost atom lies at a depth of 0.0 Å for F and 1.7 Å for Sn", "hse06_gap_eV": 3.97, "r2scan_rvv10_gap_without_spin_orbit_coupling_eV": 3.2, "spin_orbit_coupling_included": true, "bare_ionisation_energy_eV": 8.16, "bare_electron_affinity_eV": 4.19}, "film": {"formula": "FePt", "space_group": "P4/mmm", "lattice_lengths_A": [2.727, 2.727, 3.709], "face": "(001)", "cells_in_the_ending": 1, "outer_planes_before_relaxing": "Fe, Pt at 1.9 Å", "on_the_relaxed_bare_face": "each element's outermost atom lies at a depth of 0.0 Å for Fe and 1.8 Å for Pt", "note": "The lattice lengths are the unstrained crystal's, and the bare levels the strained film's.", "bare_work_function_eV": 4.51}, "fit": "5 cells of FePt(001) on 1 of SnF₃(100), with [2-10] along [011], in 37.7 Å² and 80 atoms; the film is strained by +0.7% and +0.7% in the plane and −0.8% along its normal", "values": {"electron_barrier_eV": 0.38, "hole_barrier_eV": 3.59, "work_of_separation_J_per_m2": 1.96, "shortest_distance_across_A": 2.02, "interface_dipole_eV": -0.07}, "standard_errors": {}, "definitions": {"electron_barrier_eV": "The substrate's conduction edge less the Fermi level.", "hole_barrier_eV": "The Fermi level less the substrate's valence edge.", "work_of_separation_J_per_m2": "The energy to part the interface into two relaxed slabs, with the film still strained.", "shortest_distance_across_A": "The shortest distance between an atom of the substrate and one of the film.", "interface_dipole_eV": "How far joining raises the film's levels against the substrate's, from where a common vacuum level puts them."}, "search": ["the learned potential PET-MAD, with D3's dispersion, relaxed 32 placings of 2 pairs of endings, and has a work of separation of 2.72 J/m² for this one", "SnF₃ ends, before relaxing and in one cell of its face, in F, Sn₂F₄ at 2.0 Å", "FePt ends, before relaxing and in one cell of its face, in Fe, Pt at 1.9 Å", "the potential has no spin, and was given Cr in place of Fe", "in the search, ferromagnetic FePt kept its bulk's structure throughout"], "other_endings": [], "bonding": "shortest distance across 2.02 Å (Fe–F, the film's atom first); contacts within 1.17 times their covalent radii and 0.7 Å of both atoms' shortest: Fe–F 18.6 per nm² at 2.02–2.09 Å", "structure": {"cell_A": [[6.14, 0.0, 0.0], [0.0, 6.14, 0.0], [0.0, 0.0, 48.0]], "symbols": "F Sn Sn F F F F F F Sn Sn F F F F F F Sn Sn F F F F F F Sn Sn F F F F F F Sn Sn F F F F F Pt Fe Pt Fe Pt Fe Pt Fe Pt Fe Pt Fe Pt Fe Pt Fe Pt Fe Pt Fe Pt Fe Pt Fe Pt Fe Pt Fe Pt Fe Pt Fe Pt Fe Pt Fe Pt Fe Pt Fe", "substrate_atoms": 40, "positions_from_the_learned_potential_A": [[6.09, 0.2, 7.2], [6.13, 5.79, 9.03], [3.08, 2.63, 8.89], [4.72, 1.02, 9.53], [1.42, 4.4, 8.82], [4.71, 4.39, 8.86], [1.4, 1.03, 9.49], [0.01, 5.29, 10.95], [3.07, 3.05, 11.03], [3.07, 3.07, 13.06], [6.14, 0.0, 13.06], [1.67, 4.47, 13.06], [4.47, 1.67, 13.06], [1.67, 1.67, 13.06], [4.47, 4.47, 13.06], [3.07, 3.07, 15.04], [6.14, 0.0, 15.42], [0.0, 0.0, 17.4], [3.07, 3.07, 17.4], [4.74, 1.4, 17.4], [1.4, 4.74, 17.4], [4.74, 4.74, 17.4], [1.4, 1.4, 17.4], [0.0, 0.0, 19.38], [3.07, 3.07, 19.76], [3.07, 3.07, 21.74], [0.0, 0.0, 21.74], [1.67, 4.47, 21.74], [4.47, 1.67, 21.74], [1.67, 1.67, 21.74], [4.47, 4.47, 21.74], [3.1, 2.99, 23.73], [0.44, 2.65, 24.39], [1.91, 1.15, 24.67], [5.36, 3.94, 25.7], [0.57, 1.12, 26.45], [4.12, 0.2, 26.48], [5.89, 5.33, 24.3], [2.74, 2.41, 26.32], [1.8, 5.0, 26.5], [3.58, 1.3, 40.8], [4.19, 3.14, 38.96], [3.58, 1.3, 37.12], [4.19, 3.14, 35.27], [3.58, 1.3, 33.43], [4.19, 3.14, 31.59], [3.58, 1.3, 29.75], [4.19, 3.14, 27.91], [4.8, 4.98, 40.8], [5.42, 0.69, 38.96], [4.8, 4.98, 37.12], [5.42, 0.69, 35.27], [4.8, 4.98, 33.43], [5.42, 0.69, 31.59], [4.8, 4.98, 29.75], [5.42, 0.69, 27.91], [1.12, 0.07, 40.8], [1.73, 1.91, 38.96], [1.12, 0.07, 37.12], [1.73, 1.91, 35.27], [1.12, 0.07, 33.43], [1.73, 1.91, 31.59], [1.12, 0.07, 29.75], [1.73, 1.91, 27.91], [2.35, 3.76, 40.8], [2.96, 5.6, 38.96], [2.35, 3.76, 37.12], [2.96, 5.6, 35.27], [2.35, 3.76, 33.43], [2.96, 5.6, 31.59], [2.35, 3.76, 29.75], [2.96, 5.6, 27.91], [6.03, 2.53, 40.8], [0.51, 4.37, 38.96], [6.03, 2.53, 37.12], [0.51, 4.37, 35.27], [6.03, 2.53, 33.43], [0.51, 4.37, 31.59], [6.03, 2.53, 29.75], [0.51, 4.37, 27.91]], "relaxed_positions_A": [[6.09, 0.2, 7.2], [6.13, 5.79, 9.03], [3.08, 2.63, 8.89], [4.72, 1.02, 9.53], [1.42, 4.4, 8.82], [4.71, 4.39, 8.86], [1.4, 1.03, 9.49], [0.01, 5.29, 10.95], [3.07, 3.05, 11.03], [3.07, 3.07, 13.06], [6.14, 0.0, 13.06], [1.67, 4.47, 13.06], [4.47, 1.67, 13.06], [1.67, 1.67, 13.06], [4.47, 4.47, 13.06], [3.07, 3.07, 15.04], [6.14, 0.0, 15.42], [0.0, 0.0, 17.4], [3.07, 3.07, 17.4], [4.74, 1.4, 17.4], [1.4, 4.74, 17.4], [4.74, 4.74, 17.4], [1.4, 1.4, 17.4], [0.0, 0.0, 19.38], [3.07, 3.07, 19.76], [3.07, 3.07, 21.74], [0.0, 0.0, 21.74], [1.67, 4.47, 21.74], [4.47, 1.67, 21.74], [1.67, 1.67, 21.74], [4.47, 4.47, 21.74], [3.12, 3.04, 23.71], [0.56, 2.81, 24.43], [1.9, 1.21, 24.83], [5.22, 4.17, 25.39], [0.48, 1.19, 26.47], [4.07, 0.07, 26.43], [6.1, 5.7, 24.17], [2.74, 2.43, 26.48], [1.55, 4.91, 26.55], [3.44, 1.3, 40.89], [4.06, 3.14, 39.05], [3.44, 1.3, 37.21], [4.06, 3.14, 35.37], [3.44, 1.3, 33.53], [4.04, 3.14, 31.7], [3.43, 1.29, 29.79], [4.14, 3.15, 28.09], [4.67, 4.98, 40.89], [5.29, 0.68, 39.05], [4.67, 4.98, 37.21], [5.29, 0.68, 35.37], [4.67, 4.98, 33.53], [5.28, 0.67, 31.69], [4.68, 4.99, 29.84], [5.24, 0.74, 27.98], [0.99, 0.07, 40.89], [1.6, 1.91, 39.05], [0.99, 0.07, 37.21], [1.6, 1.91, 35.37], [0.99, 0.07, 33.53], [1.62, 1.9, 31.7], [0.99, 0.07, 29.81], [1.5, 2.01, 28.09], [2.22, 3.75, 40.89], [2.83, 5.59, 39.05], [2.22, 3.75, 37.21], [2.83, 5.59, 35.37], [2.22, 3.75, 33.53], [2.83, 5.61, 31.69], [2.22, 3.76, 29.85], [2.9, 5.47, 27.99], [5.9, 2.52, 40.89], [0.38, 4.37, 39.05], [5.9, 2.52, 37.21], [0.38, 4.37, 35.37], [5.9, 2.52, 33.53], [0.38, 4.38, 31.7], [5.89, 2.52, 29.91], [0.36, 4.3, 28.07]], "largest_force_eV_per_A": 0.117}, "notes_on_the_results": {"warnings": ["The joined cell has rearranged, moving an atom of F in SnF₃ by 3.1 Å, and another search could end elsewhere.", "The crystals have begun to react or mix, and the values include that. These atoms have lost at least half of their shortest bonds to their own crystal, and are bonded to the other: 1 F of SnF₃ (from Sn to Fe).", "In the joined cell, through much of the slab of SnF₃, some distances between neighbours have changed by about 0.8 Å beyond any strain, so it may no longer have the structure that is named."]}, "run_times": ["structure search with the learned potential PET-MAD and D3 (80 atoms): 292 s on 16 vCPUs (AMD EPYC).", "r²SCAN+rVV10 potentials and edges of a bulk crystal in our DFT code (8 atoms): 5 s on 16 vCPUs (AMD EPYC).", "HSE06 band edges of a bulk crystal in our DFT code (8 atoms): 7 s on 16 vCPUs (AMD EPYC).", "r²SCAN+rVV10 relaxation of a slab in our DFT code, 4 runs (40 to 80 atoms): 38 to 3,605 s each on 16 vCPUs (AMD EPYC, Intel Xeon).", "r²SCAN+rVV10 single point of a slab in our DFT code (80 atoms): 493 s on 60 vCPUs (Intel Xeon).", "r²SCAN+rVV10 single point of a slab in our DFT code, 2 runs (40 atoms): 55 to 99 s each on 16 vCPUs (AMD EPYC)."]}